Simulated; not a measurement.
{"formula": "Zr6VTe2", "space_group": "P-62m", "property": "Bader charges", "method": {"name": "r²SCAN, with Bader's analysis of the density", "program": "our DFT code", "known_error": "In our tests on over 100 crystals, our DFT code's and VASP's mean charges of an element differed by 0.01 e in the median, and by about 0.3 e at most, in perchlorates, where our DFT code's match a calculation with all the electrons."}, "notes": ["Sites are numbered by element in the order of the structure's list, and are given only where an element's atoms differ by 0.05 e or more.", "A Bader charge is not an oxidation state: in a salt it's usually smaller, and in an alloy it also counts how the atoms share the space.", "Our own script averages the atoms' charges, and gives any maximum of the density on a bond between two like atoms of a non-metal or metalloid to those atoms.", "Electrons between the atoms, as in an electride, count as an atom's unless the density has a maximum there.", "The values leave out spin–orbit coupling."], "caution": "The crystal's structure or ground state is in some doubt; see the notes after the results.", "structure": {"cell": {"a": 7.776, "c": 3.755}, "sites": [["Zr", "3f", 0.4081, 0, 0], ["Zr", "3g", 0.7554, 0, 0.5], ["V", "1a", 0, 0, 0], ["Te", "2d", "1/3", "2/3", 0.5]], "relaxed_in": "r²SCAN", "starting_structure": "a guess, made by putting other elements into another crystal's structure, and relaxing or resizing it with learned potentials"}, "values": {"mean_charges_e": {"Zr": 0.79, "V": -1.38, "Te": -1.68}, "charges_of_unlike_sites_e": {"Zr1": 0.9, "Zr2": 0.68}, "mean_basin_volumes_Å3": {"Zr": 18.9, "V": 22.1, "Te": 30.4}}, "ground_state": {"method": "r²SCAN", "program": "our DFT code", "energy_above_hull_meV_per_atom": 15, "magnetic_order": "antiferromagnetic"}, "notes_on_the_results": {"notes": ["The remaining notes are on the crystal's structure and ground state.", "Only some starts reach its moments, and DFT often gives such a metal moments that the real one lacks, so this one's may not be real."]}, "run_times": {"this_property": ["Our DFT code, r²SCAN single point with Bader charges (18 atoms, 7×7×7 k-mesh, spin-polarised): 80 s on 16 vCPUs (AMD EPYC)."]}}